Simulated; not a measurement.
{"formula": "Ti5Mn2Ga", "space_group": "I4/mmm", "property": "magnetocrystalline anisotropy and orbital moments", "method": {"name": "r²SCAN with spin–orbit coupling, in the projected form, by second variation, summed by tetrahedra, without the spins' canting", "program": "dft", "known_error": "On 20 ferromagnetic metals in our tests, given their measured structures and orders, it had the measured easy direction for 16 and the anisotropy constant within a factor of two for 10, but another order can reverse its sign. r²SCAN has no unique form for spins that can tilt. On 60 random magnets with small cells, in the DFT code but with smearing, older PAW data and coarser k-meshes, the spin–orbit part in its multicollinear form, which we trust less, differed from the projected form's by a median of 21%, and had the other sign for 6."}, "notes": ["The anisotropy field is 2K/M, the magnetic hardness is √(K/μ₀M²), and the bound on the energy product is for a coercivity as large as that field.", "The anisotropy is for 0 K, and includes the dipolar energy. We haven't tested the orbital moments against measurements.", "The remaining notes are on the crystal's structure and ground state.", "r²SCAN can give a metal moments that are too large, or that the real one lacks, and can choose the wrong order."], "structure": {"cell": {"a": 4.278, "c": 13.083}, "sites": [["Ti", "2a", 0, 0, 0], ["Ti", "8g", 0, 0.5, 0.1415], ["Mn", "4e", 0, 0, 0.2476], ["Ga", "2b", 0, 0, 0.5]], "relaxed_in": "r²SCAN", "starting_structure": "a guess, made by putting other elements into another crystal's structure, and relaxing or resizing it with learned potentials"}, "values": {"anisotropy_constant_MJ_per_m3": 0.11, "anisotropy_energy_meV_per_magnetic_atom": 0.027, "easy_axis": "c", "direction_is_clear_of_the_k_point_error": true, "anisotropy_field_T": 0.78, "magnetic_hardness_parameter": 1.06, "bound_on_the_energy_product_kJ_per_m3": 25, "spin_magnetisation_T": 0.35, "orbital_moments_μB": {"spins along c": {"Ti1": -0.018, "Ti2": -0.012, "Mn": 0.013}, "spins along a": {"Ti1": -0.021, "Ti2": -0.011, "Mn": 0.014}}}, "ground_state": {"method": "r²SCAN", "program": "dft", "energy_above_hull_meV_per_atom": 20, "magnetic_order": "ferrimagnetic"}, "notes_on_the_results": {"notes": ["In the calculated order, spins are parallel out to 3.03 Å, and opposed in all of the Mn–Ti1 pairs at 3.24 Å and in none of the Mn–Mn pairs at 4.28 Å. That leaves out the Ti atoms with smaller moments. An element's sites are numbered as they come in the structure. The real crystal's pattern can be another.", "Spin–orbit coupling is added to the collinear state by second variation. In r²SCAN the spin moments within atomic spheres are Ti1 1.45, Ti2 0.60, Mn −0.83, Ga −0.06 μB. The magnetic atoms are taken to be those of Ti1 and Mn.", "The easy axis is c. Spins at right angles to it, along a, cost 0.0274 meV per magnetic atom more, so K = 0.110 MJ/m³, to within about 0.012 from the k-points and how they are summed.", "In meV per magnetic atom, the energy along a less that along c is made of +0.0335 from spin–orbit coupling in second variation with smearing, +0.0004 from removing the smearing and −0.0065 from the dipolar fields between the atoms (without a sample's shape). Half the change in each element's spin–orbit energy is Ti +0.0035, Mn +0.0316, Ga −0.0013. That splits what two elements cause together equally between them, and would add up to the first part if second order were exact.", "Orbital moments are means over a site's atoms, projected on orthogonalised (Löwdin) atomic orbitals, in second variation, and positive where parallel to the atom's spin.", "The dipolar part is summed over the spin density of the run without spin–orbit coupling. It leaves out each atom's field on itself, taking an atom to be all the points that lie nearest to it. With touching spheres as the atoms, it would be −0.0062 meV per magnetic atom, in place of −0.0065.", "In its projected form, r²SCAN sees the spin density only along the direction that is being tested, so a tilt of the spins away from that direction has no exchange field. Symmetry lets the spins cant when they lie along some of these directions. The projected form leaves out the energy of that canting, which can exceed the whole anisotropy, and reverse its sign.", "The finest k-mesh has 3,456 points. The directions' energies are summed on it by tetrahedra, which have no smearing but converge more slowly with the k-mesh. The density, the spin and orbital moments and the elements' shares have a Gaussian smearing of 0.1 eV. The PAW data and the cutoff, of 528 eV, are the defaults of the DFT code."]}, "run_times": {"this_property": ["r²SCAN single point (8 atoms, 432 k-points, spin-polarised): 30 s on 4 vCPUs (Intel Xeon).", "NumPy and SciPy, dipolar sum over the spin density: 4 s on 4 vCPUs (Intel Xeon).", "r²SCAN single point with force-theorem magnetic anisotropy, continued from the converged state (8 atoms, 432 k-points, 3,456-point k-mesh for the non-self-consistent bands, spin-polarised): 3.6 min on 4 vCPUs (Intel Xeon).", "Together these used 17 vCPU-minutes."]}}